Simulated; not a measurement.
{"reaction": "TiCpCl3 + AlCl3 → TiCl4 + AlCpCl2", "what": "Exchange of ligands in the gas: Cp on Ti changes places with Cl on the Al of AlCl3.", "abbreviations": {"Cp": "cyclopentadienyl, C5H5"}, "about": "One reaction of two uncharged molecules in the gas. The first is a precursor for atomic layer or chemical vapour deposition, a fragment of one or the product of its earlier exchanges, and the other a co-reactant, etchant, by-product or radical that it may meet. Such reactions run where doses overlap, and are only analogues of those on a surface. The reaction was listed by rule, so the same pair may react faster in another way, and its molecules may never have been made. Each is taken as a monomer, though some, such as BH3 and many of Al's, dimerise. Formulas show which atoms are joined, and no multiple bonds.", "method": {"program": "PySCF 2.15.1, in Gaussian basis sets with density fitting. Elements beyond Kr have scalar-relativistic core potentials, and lighter ones no relativity.", "search": "The learned potential OrbMol-v2 searched each molecule's shapes, conformers and spins. It sought the path from random guesses with the bonds half made, and by drawing the free molecules together, and followed each saddle down on both sides. Isomers of one complex are taken to interconvert freely.", "structures": "The lowest few forms of each molecule and the lowest path's saddles were relaxed in ωB97X-D3(BJ), in def2-TZVP with def2-SVP on C and H. So were that path's intermediates, and the reactants' complex and the deepest one where the potential binds them by over 34 kJ/mol, in one whole spin. That functional also gave the harmonic vibrations (by finite differences), the dipoles, the Mayer bond orders and the Hirshfeld charges, whose free atoms are spherical, spin-restricted Hartree–Fock ones.", "energies": "Single points on those structures in def2-TZVPD, with no counterpoise correction. ωB97M-V is the main method, and each molecule has the spin that is lowest in it. Open shells are unrestricted, and so is a singlet saddle, pair's complex or molecule with a partly filled d shell, where ωB97X-D3(BJ) finds that lower. Those states were tested for stability only in that functional, from which the others start. The d⁰ molecules of Cr, Ru and Os were tested too, unless a doubt says otherwise, but are taken as open shells only where all four functionals prefer that by 8 kJ/mol or more, since exact exchange favours it. Other singlet molecules are restricted and untested. r²SCAN has no exact exchange, and usually puts barriers too low. Spin–orbit coupling is left out, but for the levels of free O, OH and halogen atoms, which are from separate first-order PBE0 runs in our DFT code.", "CCSD(T)": "On restricted Hartree–Fock orbitals with a frozen core, in def2-TZVPP, plus MP2's change on going to def2-QZVPP. It isn't extrapolated to a complete basis. Transition metals' outer s and p shells, and the d shells of Ga to Br and In to I, are correlated in these valence bases with no counterpoise correction, which overbinds their saddles and complexes (by up to 26 kJ/mol, or 39%, in a few tests in MP2).", "thermal_terms": "Ideal gases at 1 bar, of rigid rotors with unscaled harmonic vibrations, each in one conformer. The entropy of modes under about 100 cm⁻¹ is damped by Grimme's formula. All the methods share these terms.", "rates": "Transition-state theory from the free reactants over each saddle, with Eckart's tunnelling. That is in series with their meeting, as hard spheres 5 Å across, and with the products' parting, by detailed balance with such a meeting (or for a single product, with its falling apart at kT/h). They're forward rates, in the limit of high pressure, with any complex in a steady state. An error of 10 kJ/mol changes one eightfold at 300 °C. The shared entropies' error can be tenfold too, and isn't in the spread."}, "known_errors": ["Against measurements on small molecules, ωB97M-V missed three of our five marks. Its reaction enthalpies are off by 7 kJ/mol on average (8%) in 27 cases with no transition metal, which passed, and by 20 (24%) in 14 with one, which missed. Its 16 rates of abstraction are off threefold on average, which passed. Its 12 other rates are off twentyfold, and their changes between like cases by 106%, which missed. The worst are its only two of transition metals: Ti(NMe2)4 with NH3 is ten million times too slow, for no known reason, and Fe(CO)4 with H2, which changes spin, 20,000 times too fast. Its 20 activation energies are off by 7 kJ/mol (42%), which missed. In that order CCSD(T), which lacks that Ti case, is off by 6%, 16%, elevenfold, eightfold and 21%. Four more cases have no calculated rate. Nearly all the rates are of silanes and germanes, and none is of Mo, W, Ru, Rh or Ir, nor of an exchange between centres, a silylation, an addition to an oxo or a transfer of O.", "In 47 random cases with a rate, most of them small, a separate search from other random starts gave one over ten times higher in 1 (2%), by 300,000 times, and over ten times lower in 2.", "DFT refines only the potential's lowest saddle for a stage, unless that fails. "], "molecules": {"TiCpCl3": {"spin": "singlet", "reacting_bonds": ["Ti–C 2.32 Å, order 0.43; summed over that group's 5 donor atoms, 2.13"], "dipole_D": 4.82, "symmetry_number": 1}, "AlCl3": {"spin": "singlet", "reacting_bonds": ["Al–Cl 2.07 Å, order 1.27"], "charges_e": ["Al +0.54"], "dipole_D": 0.0, "symmetry_number": 6}, "TiCl4": {"spin": "singlet", "reacting_bonds": ["Ti–Cl 2.16 Å, order 1.20"], "dipole_D": 0.0, "symmetry_number": 12}, "AlCpCl2": {"spin": "singlet", "reacting_bonds": ["Al–C 2.19 Å, order 0.47; summed over that group's 5 donor atoms, 2.18"], "charges_e": ["Al +0.46"], "dipole_D": 4.17, "symmetry_number": 1}}, "reaction_enthalpy_at_298_K_kJ_mol": {"ωB97M-V": 85.5, "PW6B95-D3(BJ)": 79.1, "PBE0-D3(BJ)": 76.2, "r²SCAN-D4": 69.3, "CCSD(T)": 102.7, "range": "33.4 kJ/mol, 40% of their mean size", "signs": "agree"}, "of_which_zero_point_kJ_mol": -2.5, "reaction_entropy_at_298_K_J_mol_K": 1.4, "ωB97M-V_reaction_free_energy_at_1_bar_kJ_mol": {"100 °C": 85.1, "200 °C": 85.2, "300 °C": 85.2, "400 °C": 85.2}, "paths": [{"whole_spin": "singlet", "tries": 192, "path": "The lowest found. A lower one may exist.", "stages": [{"imaginary_mode_cm-1": "74i", "enthalpy_over_the_free_reactants_at_298_K_kJ_mol": {"ωB97M-V": 90.7, "PW6B95-D3(BJ)": 80.3, "PBE0-D3(BJ)": 73.6, "r²SCAN-D4": 69.5, "range": "21.2 kJ/mol, 27% of their mean size", "signs": "agree"}, "of_which_zero_point_kJ_mol": -1.8, "entropy_at_298_K_J_mol_K": -194.6, "parting": ["Ti–C 2.31 Å, order 0.46; summed over that group's 5 donor atoms, 1.28", "Al–Cl 2.14 Å, order 0.94"], "forming": ["Ti–Cl 2.74 Å, order 0.39", "Al–C 2.15 Å, order 0.49; summed over that group's 5 donor atoms, 0.58"], "other_bonds_between_the_two": ["H–Al 2.18 Å, order 0.13"], "charge_on_the_first_reactants_atoms_e": 0.17, "structure_Å": "Ti 0.00 0.00 0.00; C -2.35 1.37 0.93; H -3.20 1.60 0.28; C -1.48 2.35 1.52; H -1.83 3.35 1.81; C -0.49 1.63 2.29; H 0.32 2.09 2.85; C -0.76 0.26 2.17; H -0.22 -0.54 2.68; C -1.93 0.10 1.33; H -2.45 -0.83 1.11; Cl -0.41 -2.15 -0.05; Cl 2.12 -0.35 0.49; Cl -0.80 0.39 -2.00; Al -0.50 3.62 0.10; Cl -1.95 4.01 -1.36; Cl 1.17 2.42 -0.52; Cl 0.16 5.23 1.27"}], "lowest_complexes_found": [{"what": "the reactants' complex", "enthalpy_over_the_free_reactants_at_298_K_kJ_mol": {"ωB97M-V": -75.9, "PW6B95-D3(BJ)": -78.0, "PBE0-D3(BJ)": -77.0, "r²SCAN-D4": -69.7, "range": "8.3 kJ/mol, 11% of their mean size", "signs": "agree"}, "entropy_at_298_K_J_mol_K": -181.8, "parting": ["Ti–C 2.30 Å, order 0.49; summed over that group's 5 donor atoms, 2.31", "Al–Cl 2.11 Å, order 1.11"], "forming": ["Ti–Cl 3.85 Å, order 0.04", "Al–C 3.69 Å, order 0.00"], "other_bonds_between_the_two": ["Cl–Al 2.32 Å, order 0.58"], "charge_on_the_first_reactants_atoms_e": 0.31}]}], "rates": {"°C": [100, 200, 300, 400], "log10_rate_constant_cm3_per_molecule_and_s": {"ωB97M-V": [-29.4, -26.6, -24.7, -23.4], "PW6B95-D3(BJ)": [-27.9, -25.4, -23.8, -22.6], "PBE0-D3(BJ)": [-27.0, -24.7, -23.2, -22.1], "r²SCAN-D4": [-26.4, -24.2, -22.8, -21.8], "range": [3.0, 2.4, 1.9, 1.6]}, "ωB97M-V_log10_chance_per_collision": [-19.8, -17.0, -15.2, -13.9], "ωB97M-V_limited_at_300_°C_by": "a saddle", "ωB97M-V_tunnelling_factor_at_the_highest_saddle": [1.0, 1.0, 1.0, 1.0]}, "run_times": ["search over shapes, conformers and spins, with the learned potential OrbMol-v2, 4 runs (4 to 14 atoms): 13 to 53 s each on 4 vCPUs (AMD EPYC, Intel Xeon).", "ωB97X-D3(BJ) relaxations and vibrations, and single points in four functionals, in PySCF, 3 runs (5 to 14 atoms): 186 to 940 s each on 8 vCPUs (AMD EPYC).", "ωB97X-D3(BJ) relaxations and vibrations, and single points in four functionals, in PySCF (4 atoms): 68 s on 4 vCPUs (AMD EPYC).", "search for a reaction's path, with the learned potential OrbMol-v2, 2 runs (18 atoms): 438 to 849 s each on 16 vCPUs (AMD EPYC).", "ωB97X-D3(BJ) saddle search and vibrations, and single points in four functionals, in PySCF (18 atoms): 4,399 s on 16 vCPUs (AMD EPYC).", "ωB97X-D3(BJ) relaxation of a complex, its vibrations, and single points in four functionals, in PySCF (18 atoms): 4,181 s on 16 vCPUs (AMD EPYC).", "CCSD(T) in a triple-zeta basis, and MP2 in that and a quadruple-zeta one, in PySCF (14 atoms): 2,905 s on 32 vCPUs (AMD EPYC).", "CCSD(T) in a triple-zeta basis, and MP2 in that and a quadruple-zeta one, in PySCF (4 atoms): 81 s on 4 vCPUs (AMD EPYC).", "CCSD(T) in a triple-zeta basis, and MP2 in that and a quadruple-zeta one, in PySCF (5 atoms): 423 s on 8 vCPUs (AMD EPYC).", "CCSD(T) in a triple-zeta basis, and MP2 in that and a quadruple-zeta one, in PySCF (13 atoms): 1,716 s on 16 vCPUs (Intel Xeon)."]}